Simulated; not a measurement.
{"film": "amorphous In–Ga oxide (In:Ga = 2:1)", "defect": "a doubly ionised oxygen vacancy", "series": "Oxygen vacancies in whole cells of amorphous In–Ga–Zn oxides, from film to film", "method": "Plane-wave PAW DFT in our DFT code, at the one k-point (¼, ¼, ¼) and at the film's own fixed lattice. r²SCAN found the structures, with the middle of a smooth cutoff at 330 eV in the searches and then at 540 eV. HSE06, DD-PBE0 and HISS are single points at those structures, at 510 eV. DD-PBE0 has 1/ε∞ = 0.259 of exact exchange, by the film's calculated ε∞, and HISS is a double range-separated hybrid. An even number of electrons was relaxed without spin, and then tested for a lower magnetic state in r²SCAN, but not in the hybrids. \"HSE06, relaxed\" has each structure converged again in HSE06. The search alone was at the k-point (½, ½, ½). A site is named by the metals about its O in the perfect film. A vacancy's site is the O's place that is left over when all O are matched to those by the least movement. The vacancy was relaxed at every O, and again with each near O halfway into it. Further starts came from a learned potential, which relaxed nine hard shakes at every O, and annealed the 16 lowest sites for 16 ps at up to 900 K. The neutral vacancy was relaxed at every O and about the lowest ionised forms, with metals drawn together, but had no anneal of its own, which may raise the level. A neutral form counts only if it keeps its electrons, though one that gives them to the conduction band may lie lower. A minimum or a hop wasn't kept if its atoms that move over 0.5 Å (16 or more, for a neutral form) form a chain across the cell, and so join their own images. A glass can relax for good when it's disturbed. So at low or limiting minima the defect was undone and the film relaxed, and any gain of over 0.05 eV was added back there, and at each minimum that is nearer to that film than to the first. That test can miss a gain, so a low site may still owe some of its depth to one. It can also find a gain that a form hadn't taken, which puts that form too high. A vacancy's O was put back in its own place and in other holes, 24 of them for the lowest sites. Hops between those minima were then tried in rounds, the likeliest to carry the flow first, by nudged elastic bands, and each saddle was converged and relaxed down both sides. It gets the lesser of their gains, and lies no lower than either. A converged elastic band also joins its own ends, at its top, and a low one that failed to was run longer, with twice the images. A band can step over a narrow saddle or a gain, or pass through a minimum or a hop that spans the cell, and so may join its ends too low. A minimum's chain across the cell was counted from the first film. But once the search had ended, up to two refused minima of charge +2 were tested further, if they lay over 0.05 eV under the lowest and had no chain as counted from a film that had relaxed for good. Each was kept if it stayed that low after more tests for a gain, and also after allowing for its change against plain vacancies in a cell four times as large. A gain that those tests found was also added back at any kept minimum that is nearer to its film than to every earlier one. The long-range barrier is the top of the lowest way that was found from a site to its own periodic image, over the cell's lowest site, without the zero-point energy. The diffusivity D is that of one defect in equilibrium on the whole periodic network, as the mean of three axes. The search aims at the lowest way in any direction, so D is often that of one channel, which repeats from cell to cell. Rates are from harmonic transition-state theory with quantum modes and no thermal expansion, times Skodje and Truhlar's tunnelling factor for a parabolic barrier. A prefactor is one saddle's rate divided by exp(−barrier/kT), so it includes the zero-point energy, which the barrier leaves out. Every method's rate has r²SCAN's prefactor, in which any other mode within 15 cm⁻¹ of zero counts as 15. The modes are the whole cell's, at the search's settings. A site's share of the time includes its vibrations' free energy, and a rate from the lowest site counts only for that site's share. Only the sites and saddles that matter most were converged at 540 eV, and have their own hybrids and modes. The rest keep the search's energies, moved as those moved on average, though a hybrid can reorder them by a few tenths of an eV. A linear fit of ours, of the hybrids' energies to interatomic distances, then picked any further minima of charge +2 that a hybrid might put under the lowest, and up to three of those were converged too. One was passed over if it lay in another relaxed film, or if its own or a neighbour's undoing showed a gain in r²SCAN, or by that fit one of over half its depth in a hybrid. No value is the fit's. It also picked saddles to converge, where their assumed heights made a hybrid's way across seem too low or too high. A step's free energy is never taken as lower than that of either end. Where unconverged minima more than halved D in that way, the weightiest were converged too. A missed hop would make D too low, and a missed deeper site too high. A real film also has rarer and deeper sites than one cell, and other defects that trap, so fewer defects should move more slowly there. A formation energy has the Fermi level at the same method's conduction edge, with the atoms at rest, counts O from ½O₂ and H from ½H₂, and has Kumagai and Oba's correction for a charge's images, as the mean over the cell's converged structures at that charge. The level is the Fermi level at which the lowest forms that were found at the two charges tie, wherever they lie in the cell. It's counted from that edge, so one in the gap is negative. D is the vacancy's, as the net flow of O that it carries, and not a tracer's. D at the edge is for the Fermi level at the conduction edge, if the ionised vacancy freely becomes the cell's lowest neutral one, which is assumed not to move. That one's hops would raise it, and a lower neutral form would lower it. It leaves out the charge +1, and the change in vibrations between those two. In, Ga and Zn count as bonded to O within 2.65, 2.35 and 2.5 Å, and to H within 2.45, 2.2 and 2.25. A bond to O is broken or made if it passes that by 0.15 Å on both sides.", "film's_making": "The film is modelled by 8 cubic, periodic and stoichiometric cells of 180 atoms, with no surface and no hydrogen of their own. A learned potential cooled each from a melt, at 10 K/ps from 1,900 to 700 K, at no pressure. r²SCAN relaxed the cells to zero pressure, though a cube keeps a shear stress of about 1 GPa, and aged them: it put a vacancy (neutral, and +2) or a proton at each O, or a hydride beside each metal atom, relaxed, undid that and relaxed again, and kept any form that was over 0.04 eV lower with no O–O or metal–metal bond. A wider search can still find lower ones. A sputtered or ALD film isn't made so, and its structure may differ.", "known_errors": "An ionised vacancy's change fills much of so small a cell, so one cell's figures are rough. In six cells of different compositions, r²SCAN's search went on with more starts at every O, about 65% more hops and a longer anneal at 1,000 K. That found a lower way across in three, by 0.10 to 0.32 eV, and moved the barrier by 0.13 eV (root mean square; 9%) and D at 300 °C by 0.9 of a decade. In 12 cells the lowest site and the two weightiest saddles were converged again in a cell eight times as large, in r²SCAN at the lower cutoff and with no new search. The heights of 19 saddles moved by 0.27 eV (root mean square; 19% of the mean barrier), and by up to 0.8, while 5 didn't converge. None of those cells was of lowered density. A minimum that is nearer to several relaxed films than to the first takes the greatest of their gains, which may be too much. At the search's own sites every method takes r²SCAN's gain, which the lowest has in about a third of the cells. Some of a site's depth in a hybrid may be a gain of the film's that r²SCAN lacks. The remaining tests were of single hops in such films. At the full cutoff and with opposite finite differences, 12 hops' r²SCAN prefactors moved by 0.08 of a decade (root mean square; 20%), but the harmonic approximation itself wasn't tested. At the same structures, 31 r²SCAN barriers differed in VASP by 0.05 eV (root mean square; 6%). Against the RPA at the same structures, 36 barriers of defects with H were on average 12% lower in r²SCAN, and 7 to 8% in HSE06 and DD-PBE0, while HISS's scattered by 12%. For 24 of bare vacancies, the root mean square difference was 5% in HSE06 and DD-PBE0, 10% in r²SCAN and 14% in HISS.", "lab_check": "We found no measured barrier or rate that is known to be this defect's, so these values are unchecked. Models of films' anneals and transistors' drift that were built on like calculations have missed their tests against measurements.", "cell": {"name": "cell 2", "atoms": "In48 Ga24 O108", "side_Å": 13.15, "film's_density_g/cm³": 6.44, "defects_per_cm³": "4e+20"}, "search": "810 relaxations and 630 tried hops gave 411 minima and 263 saddles that were kept. Of those, 7 sites and 11 tops were converged at 540 eV and kept, which in r²SCAN at 300 °C have 99% of the defect's time and 48% of the resistance. The main ones are given.", "lowest_sites": [{"site": "O 155 (In2Ga2)", "film's_change": {"furthest_move": "In by 1.03 Å", "move_over_0.5_Å": "1 In, 2 O and 1 Ga", "bonds_broken": "3 In–O and 2 Ga–O", "bonds_made": "4 In–O and 1 Ga–O"}, "over_the_lowest_eV": {"r²SCAN": 0.0, "HSE06": 0.02, "DD-PBE0": 0.02, "HISS": 0.02, "HSE06, relaxed": 0.0}, "share_of_the_defect's_time_in_r²SCAN": {"100 °C": "66%", "400 °C": "47%"}, "notes": ["Converging it again in HSE06 moved an atom by 0.4 Å, to the same structure as another site, so the two count once in relaxed HSE06."]}, {"site": "O 155 (In2Ga2)", "film's_change": {"furthest_move": "In by 1.03 Å", "move_over_0.5_Å": "1 In, 2 O and 1 Ga", "bonds_broken": "3 In–O and 2 Ga–O", "bonds_made": "3 In–O and 1 Ga–O"}, "over_the_lowest_eV": {"r²SCAN": 0.0, "HSE06": 0.0, "DD-PBE0": 0.0, "HISS": 0.0, "HSE06, relaxed": 0.0}, "share_of_the_defect's_time_in_r²SCAN": {"100 °C": "22%", "400 °C": "16%"}}], "lowest_way_across_in_r²SCAN": {"steps": 10, "sites": "O 81 (In2Ga2), O 155 (In2Ga2), O 127 (InGa2), O 137 (In2Ga), O 152 (In2Ga2), O 112 (In2Ga), O 146 (In2Ga), O 81 (In2Ga2)"}, "limiting_steps": [{"step": "O moves into the vacancy", "top": "a saddle", "sites": ["In2Ga", "In2Ga2"], "O_moves_Å": 1.6, "film's_change": {"furthest_move": "O by 1.60 Å", "move_over_0.5_Å": "4 O and 1 In", "bonds_broken": "5 In–O and 3 Ga–O", "bonds_made": "2 In–O and 1 Ga–O"}, "moving_O's_metals": "Ga at 1.79 Å (4 O), In at 2.04 Å (5 O), In at 2.50 Å (6 O)", "atoms_within_3.5_Å_of_the_moving_O_xyz": "O 0.00 0.00 0.00; Ga 0.58 -1.63 -0.44; In -1.34 1.08 -1.10; Ga -1.14 -0.92 1.94; In 1.12 1.50 1.65; O 0.59 2.54 -0.19; O -0.66 -2.48 0.78; O -0.48 0.62 2.72; O 2.15 -1.90 0.51; In 2.11 1.64 -1.56; O -2.21 -0.48 -2.20; O -2.74 1.61 0.30; O 2.95 1.22 0.24; O 0.73 -2.63 -1.94; O 2.16 -0.03 2.64", "imaginary_wavenumber_cm⁻¹": 126, "over_the_lowest_site_eV": {"r²SCAN": 1.32, "HSE06": 1.49, "DD-PBE0": 1.5, "HISS": 1.7, "HSE06, relaxed": 1.5}, "prefactor_from_r²SCAN's_lowest_site_THz": {"100 °C": 79.0, "200 °C": 67.0, "300 °C": 61.0, "400 °C": 58.0}, "share_of_the_network's_resistance_in_r²SCAN": {"100 °C": "4%", "400 °C": "12%"}}, {"step": "O moves into the vacancy", "top": "a saddle", "sites": ["In2Ga2", "In2Ga"], "O_moves_Å": 1.61, "film's_change": {"furthest_move": "O by 1.61 Å", "move_over_0.5_Å": "6 O and 1 In", "bonds_broken": "4 In–O and 1 Ga–O", "bonds_made": "6 In–O and 3 Ga–O"}, "moving_O's_metals": "Ga at 1.79 Å (4 O), In at 2.08 Å (5 O), In at 2.41 Å (6 O)", "atoms_within_3.5_Å_of_the_moving_O_xyz": "O 0.00 0.00 0.00; Ga 0.46 -1.68 -0.40; In -1.32 0.95 -1.30; In 1.03 1.39 1.68; Ga -1.27 -1.02 1.99; O 0.67 2.60 -0.06; O -0.80 -2.52 0.78; O -0.58 0.51 2.75; In 1.97 1.47 -1.48; O 2.03 -1.97 0.55; O 0.30 1.27 -2.73; O -2.74 1.38 0.18; O 2.88 1.08 0.28; O -2.31 -0.66 -2.23; O 0.60 -2.67 -1.91; O 2.13 -0.04 2.76", "imaginary_wavenumber_cm⁻¹": 117, "over_the_lowest_site_eV": {"r²SCAN": 1.23, "HSE06": 1.4, "DD-PBE0": 1.41, "HISS": 1.6, "HSE06, relaxed": 1.43}, "prefactor_from_r²SCAN's_lowest_site_THz": {"100 °C": 7.6, "200 °C": 6.3, "300 °C": 5.7, "400 °C": 5.3}, "share_of_the_network's_resistance_in_r²SCAN": {"100 °C": "8%", "400 °C": "7%"}}, {"step": "O moves into the vacancy", "top": "a saddle", "sites": ["In2Ga", "In2Ga2"], "O_moves_Å": 1.61, "film's_change": {"furthest_move": "O by 1.61 Å", "move_over_0.5_Å": "6 O and 1 In", "bonds_broken": "6 In–O and 3 Ga–O", "bonds_made": "4 In–O and 1 Ga–O"}, "moving_O's_metals": "Ga at 1.77 Å (4 O), In at 2.07 Å (5 O), In at 2.48 Å (6 O)", "atoms_within_3.5_Å_of_the_moving_O_xyz": "O 0.00 0.00 0.00; Ga 0.44 -1.68 -0.35; In -1.33 0.99 -1.23; In 1.00 1.42 1.77; O 0.52 2.55 0.00; Ga -1.30 -1.03 2.04; In 1.85 1.47 -1.40; O -0.83 -2.51 0.83; O 2.00 -1.99 0.62; O -0.60 0.50 2.79; O 2.77 0.95 0.33; O 0.24 1.34 -2.74; O -2.76 1.42 0.25; O -2.34 -0.61 -2.17; O 0.58 -2.67 -1.87", "imaginary_wavenumber_cm⁻¹": 118, "over_the_lowest_site_eV": {"r²SCAN": 1.26, "HSE06": 1.4, "DD-PBE0": 1.41, "HISS": 1.55, "HSE06, relaxed": 1.42}, "prefactor_from_r²SCAN's_lowest_site_THz": {"100 °C": 12.0, "200 °C": 11.0, "300 °C": 9.7, "400 °C": 9.3}, "share_of_the_network's_resistance_in_r²SCAN": {"100 °C": "6%", "400 °C": "7%"}}, {"step": "the film rearranges about the defect", "top": "a saddle", "sites": ["In2Ga2", "In3"], "O_moves_Å": 1.0, "film's_change": {"furthest_move": "O by 1.18 Å", "move_over_0.5_Å": "3 O", "bonds_broken": "2 In–O and 2 Ga–O", "bonds_made": "1 In–O"}, "moving_O's_metals": "In at 2.05 Å (6 O), In at 2.08 Å (6 O), In at 2.22 Å (6 O)", "atoms_within_3.5_Å_of_the_moving_O_xyz": "O 0.00 0.00 0.00; In -1.08 -0.14 1.74; In 0.83 -1.38 -1.32; In 0.69 1.93 -0.86; O 0.02 1.87 2.08; O 2.44 0.69 -1.38; O -0.10 1.24 -2.68; Ga -2.50 -0.91 -1.30; O -2.96 0.20 0.14; O -1.05 -1.52 -2.38; Ga 1.81 1.60 2.04; O 0.19 -3.26 -0.60; O 3.05 0.33 1.59; O 0.31 -0.44 3.44", "over_the_lowest_site_eV": {"r²SCAN": 1.28, "HSE06": 1.3, "DD-PBE0": 1.31, "HISS": 1.35}, "share_of_the_network's_resistance_in_r²SCAN": {"100 °C": "2%", "400 °C": "6%"}, "sets_the_barrier_in": ["HISS"], "notes": ["Here, a run in relaxed HSE06 failed."]}], "long-range_barrier_eV": {"r²SCAN": 1.18, "HSE06": 1.29, "DD-PBE0": 1.3, "HISS": 1.35, "HSE06, relaxed": 1.3}, "its_range_across_methods": {"eV": 0.17, "percent_of_their_mean": 13}, "that_barrier_plus_the_lowest_site's_formation_energy_eV": {"r²SCAN": 2.9, "HSE06": 2.93, "DD-PBE0": 3.62, "HISS": 3.83, "HSE06, relaxed": 3.0}, "plainly_relaxed_vacancies_over_the_lowest_site_in_r²SCAN_eV": {"least": 0.05, "median": 1.32}, "level_(+2/0)_between_the_lowest_forms,_from_the_conduction_edge_eV": {"r²SCAN": 0.59, "HSE06": 0.44, "DD-PBE0": 0.11, "HISS": 0.15, "HSE06, relaxed": 0.37}, "diffusivity": {"100 °C": {"log10_of_D_in_cm²/s": {"r²SCAN": -17.2, "HSE06": -18.2, "DD-PBE0": -18.4, "HISS": -19.3, "HSE06, relaxed": -18.0}, "range_in_decades": 2.1, "log10_of_D_at_the_edge": "the same"}, "200 °C": {"log10_of_D_in_cm²/s": {"r²SCAN": -13.8, "HSE06": -14.6, "DD-PBE0": -14.7, "HISS": -15.5, "HSE06, relaxed": -14.3}, "range_in_decades": 1.7, "log10_of_D_at_the_edge": "the same"}, "300 °C": {"log10_of_D_in_cm²/s": {"r²SCAN": -11.7, "HSE06": -12.3, "DD-PBE0": -12.3, "HISS": -13.0, "HSE06, relaxed": -11.9}, "range_in_decades": 1.3, "log10_of_D_at_the_edge": "the same"}, "400 °C": {"log10_of_D_in_cm²/s": {"r²SCAN": -10.2, "HSE06": -10.6, "DD-PBE0": -10.7, "HISS": -11.3, "HSE06, relaxed": -10.2}, "range_in_decades": 1.1, "log10_of_D_at_the_edge": "the same"}}, "Arrhenius_fit_of_D": {"activation_energy_eV": {"r²SCAN": 1.16, "HSE06": 1.27, "DD-PBE0": 1.28, "HISS": 1.33, "HSE06, relaxed": 1.29}, "log10_of_D0_in_cm²/s": {"r²SCAN": -1.5, "HSE06": -1.1, "DD-PBE0": -1.1, "HISS": -1.3, "HSE06, relaxed": -0.6}}, "notes": ["The defect was undone at 27 minima of charge +2, and the film gained under 0.05 eV at each.", "At 1 of these sites and saddles the modes failed, or didn't suit a minimum or a saddle, so the others' stand in.", "In r²SCAN, HSE06, DD-PBE0 and relaxed HSE06 the barrier rests on a top that has only the search's energy, moved as the others' were.", "At 1 of the converged sites and tops the run in relaxed HSE06 failed or moved away, so the HSE06 single point stands in, plus the others' mean change on relaxing.", "In r²SCAN the level rests on a shallow neutral vacancy, whose electrons the band would probably take in a larger cell.", "At 1 of the sites and tops that matter the run at the full cutoff failed or moved away, so the search's energy stands in."], "run_times": ["rough r²SCAN relaxations of a search, in our DFT code, 125 runs (180 atoms): 53 to 2,491 s each on 4 vCPUs (AMD EPYC, Intel Xeon).", "rough r²SCAN searches for saddles, from guesses or nudged elastic bands, with their descents, in our DFT code, 480 runs (179 atoms): 79 to 6,400 s each on 4 vCPUs (AMD EPYC, Intel Xeon).", "rough r²SCAN nudged elastic bands with twice the images, and their saddles and descents, in our DFT code (179 atoms): 1,240 s on 8 vCPUs (Intel Xeon).", "r²SCAN relaxation and single point, in our DFT code, 7 runs (179 atoms): 262 to 468 s each on 8 vCPUs (Intel Xeon).", "single points in HSE06, DD-PBE0, HISS, with the search for lower states, in our DFT code, 18 runs (179 atoms): 41 to 64 s each on one H100.", "HSE06 relaxation and single point, in our DFT code, 7 runs (179 atoms): 24 to 39 s each on one H100.", "the whole cell's rough r²SCAN force constants, by finite differences, in our DFT code, 19 runs (179 atoms): 140 to 216 s each on one H100.", "r²SCAN saddle search and single point, in our DFT code, 11 runs (179 atoms): 229 to 1,056 s each on 8 vCPUs (AMD EPYC, Intel Xeon).", "HSE06 saddle search and single point, in our DFT code, 10 runs (179 atoms): 29 to 53 s each on one H100.", "the molecule O₂ in each method, in our DFT code (2 atoms): 82 s on one H200."]}